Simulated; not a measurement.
{"property": "nucleation of a metal on a surface: a small cluster, flat against heaped", "metal": "Pt", "atoms": 2, "substrate": "monolayer MoTe₂", "series": ["Pt clusters on monolayer MoTe₂, by the number of atoms", "Clusters of 2 atoms on monolayer MoTe₂, by the metal", "Clusters of 2 Pt atoms, by the substrate"], "slab": "It's one free-standing layer. Its cell has 48 atoms.", "method": "Plane-wave PAW DFT, with a dipole correction, a 2×2 k-mesh and 0.03 eV of Gaussian smearing, from which the energies are extrapolated to none. r²SCAN+rVV10 (cutoff 570 eV) chose the structures. PBEsol (420 eV) and rev-vdW-DF2 (420 eV) relaxed those again wherever they give a value, with no wider search. Each of these has its own lattice constant. HSE06+D3(BJ) (420 eV) gives single points on r²SCAN+rVV10's structures. In the DFT code each final energy had a search for lower electronic states with collinear spins, which doesn't try every magnetic order. There is no spin–orbit, zero-point or thermal term, and no vibrations were calculated. The free atom is in each method's lowest state, which needn't be the real atom's.", "search": "The learned potentials PET-MAD-S v1.6.0 and PET-OMat-S v1.0.0 (with D3) and a third one relaxed 350 random, grown and altered starts, and any that split or came within 4.3 Å of its periodic image was dropped. r²SCAN+rVV10 at 450 eV on a 1×1 k-mesh shifted off Γ began to relax 16 of their low structures, and went on with 6, of which 3 had the full settings. A potential also chose some of the relaxations' steps, but every structure here ends on DFT's own forces (at most 0.06 eV/Å, or 0.08 in the other relaxed methods).", "definitions": "A cluster is heaped if an atom sits on top of others, or stands over 1.2 Å above one and clearly further from the slab, so an upright one counts. Any other is called flat, and can be tilted, puckered or even three-dimensional. Either may be a saddle. One under which a bond of the slab has parted counts apart, as reacted. Reactions, alloying and defects weren't searched for. But for their difference, the energies are of the lower of flat and heaped, and a positive binding is a gain.", "known_errors": "This method missed our own marks against measurements. In r²SCAN+rVV10, dimers' binding on metals had a median error of 47% (0.09 eV; always guessing the measured median gives 34%), too strong in 6 of 14, with the right sign in 10 of 11 changes over 0.1 eV. Lone atoms' binding, nearly all on metals, had a median error of 26% (0.53 eV; always guessing the measured median gives 15%), too strong in 21 of 26, with the right sign in 48 of 62 changes over 0.1 eV. Whether the flat cluster of six is the lower gave the observed wetting in 50 of 59 pairs, and wrongly said 'wets' in 9 and 'does not wet' in 0, while guessing that metals alone are wetted gets 50. No nitride, silica or passivated face was among these. A search of twice the effort from another seed, on 25 random pairs of this sort, ended over 0.1 eV lower for 8 of 129 structures and as much higher for 1 (by at most 1.2 eV, or 11% of that one's binding against free atoms). It found 6 forms that the first hadn't, and missed 3. With a denser mesh (and a metal one layer thicker) or a wider sheet, the binding per atom of 12 clusters of four against free atoms moved by at most 0.09 eV (2%). Heaped less flat moved by at most 0.11 eV (10% of its mean size), but for one case whose new search missed the lowest heap, by 2.0 eV.", "doubts": ["Some of these results are doubtful; see the notes after them."], "energies_eV": {"heaped less flat, for the whole cluster (positive if flat is lower)": {"r²SCAN+rVV10": 0.85, "PBEsol": 1.03, "rev-vdW-DF2": 0.73, "HSE06+D3(BJ)": 1.46}, "binding per atom, against lone adatoms": {"r²SCAN+rVV10": -0.02, "PBEsol": 0.0, "rev-vdW-DF2": -0.01, "HSE06+D3(BJ)": -0.02}, "binding of the last atom, against a lone adatom": {"r²SCAN+rVV10": -0.04, "PBEsol": 0.0, "rev-vdW-DF2": -0.02, "HSE06+D3(BJ)": -0.04}, "energy per atom over the bulk metal": {"r²SCAN+rVV10": 2.51, "PBEsol": 2.42, "rev-vdW-DF2": 2.4}, "binding per atom, against free atoms": {"r²SCAN+rVV10": 3.6, "PBEsol": 4.0, "rev-vdW-DF2": 3.5, "HSE06+D3(BJ)": 3.61}}, "agreement_on_the_sign": {"heaped less flat, for the whole cluster (positive if flat is lower)": "all 4 methods agree", "binding per atom, against lone adatoms": "too close to tell, as a value is within 0.04 eV of zero"}, "structures_in_r²SCAN+rVV10": {"surface_cell_ang": [[14.16, 0.0], [7.08, 12.26]], "flat": {"shape": "a line", "raised_atoms": 0, "distances_between_neighbours_ang": [3.34], "each_atom's_nearest_in_the_slab_ang": ["Te 2.48, Te 2.51, Te 2.59", "Te 2.48, Te 2.51, Te 2.59"], "heights_over_the_clean_slab's_highest_atom_but_H_ang": [1.24, 1.24], "largest_move_of_a_slab_atom_but_H_ang": 0.27, "bader_charge_e": -0.94, "atoms'_Hirshfeld_moments_muB": [0.0, 0.0], "moment_of_the_cell_muB": 0.0, "highest_filled_and_lowest_empty_level_on_the_mesh_from_the_vacuum_eV": [-5.01, -3.96], "binding_within_the_cluster_lifted_off_and_frozen_eV": 1.1, "binding_of_that_frozen_cluster_to_the_slab_eV": 6.1, "distance_to_its_periodic_image_ang": 10.8, "atoms_from_its_middle_ang": ["Pt -0.83 1.45 0.00", "Pt 0.83 -1.45 0.00"], "nearest_slab_atoms_ang": ["Te -1.17 -0.68 -1.24", "Te 1.02 2.65 -1.19", "Te 2.81 -0.44 -1.19", "Te 0.83 -3.77 -1.13", "Te -2.85 2.61 -1.13", "Mo -0.94 1.55 -2.92", "Mo 0.87 -1.59 -2.92"]}, "heaped": {"shape": "a line", "raised_atoms": 1, "distances_between_neighbours_ang": [2.37], "each_atom's_nearest_in_the_slab_ang": ["Te 4.28", "Te 2.58, Te 2.58, Te 2.58"], "heights_over_the_clean_slab's_highest_atom_but_H_ang": [3.73, 1.36], "largest_move_of_a_slab_atom_but_H_ang": 0.21, "bader_charge_e": -0.58, "atoms'_Hirshfeld_moments_muB": [1.2, 0.4], "moment_of_the_cell_muB": 2.0, "highest_filled_and_lowest_empty_level_on_the_mesh_from_the_vacuum_eV": [-5.24, -4.68], "binding_within_the_cluster_lifted_off_and_frozen_eV": 3.64, "binding_of_that_frozen_cluster_to_the_slab_eV": 2.7, "distance_to_its_periodic_image_ang": 14.2, "atoms_from_its_middle_ang": ["Pt 0.00 0.00 1.18", "Pt 0.00 0.00 -1.18"], "nearest_slab_atoms_ang": ["Te -1.94 1.12 -2.47", "Te 0.00 -2.24 -2.47", "Te 1.94 1.12 -2.47", "Mo 0.00 0.00 -4.17"]}}, "states_in_HSE06+D3(BJ)": {"flat": {"moment_of_the_cell_muB": 0.0, "highest_filled_and_lowest_empty_level_on_the_mesh_from_the_vacuum_eV": [-5.16, -3.69]}, "heaped": {"moment_of_the_cell_muB": 2.0, "highest_filled_and_lowest_empty_level_on_the_mesh_from_the_vacuum_eV": [-5.35, -4.35]}, "clean slab": {"band_edges_from_the_vacuum_on_a_3x3_mesh_through_Gamma_eV": [-5.21, -3.7]}, "D3's_part_of_heaped_less_flat_which_can_jump_with_coordination_eV": 0.47}, "lone_adatom": {"binding_against_the_free_atom_eV": {"r²SCAN+rVV10": 3.61, "PBEsol": 4.0, "rev-vdW-DF2": 3.51, "HSE06+D3(BJ)": 3.62}, "in_r²SCAN+rVV10": {"each_atom's_nearest_in_the_slab_ang": ["Te 2.52, Te 2.52, Te 2.52, Mo 2.83"], "heights_over_the_clean_slab's_highest_atom_but_H_ang": [1.17], "largest_move_of_a_slab_atom_but_H_ang": 0.24, "bader_charge_e": -0.49, "atoms'_Hirshfeld_moments_muB": [0.0], "moment_of_the_cell_muB": 0.0, "highest_filled_and_lowest_empty_level_on_the_mesh_from_the_vacuum_eV": [-5.09, -3.74]}}, "free_atom's_unpaired_electrons": {"r²SCAN+rVV10": 2.0, "PBEsol": 2.0, "rev-vdW-DF2": 2.0, "HSE06+D3(BJ)": 2.0}, "bulk_metal_cohesive_energy_eV": {"r²SCAN+rVV10": 6.11, "PBEsol": 6.41, "rev-vdW-DF2": 5.9}, "clean_slab_in_r²SCAN+rVV10": {"band_edges_from_the_vacuum_on_a_3x3_mesh_through_Gamma_eV": [-5.07, -3.9]}, "notes_on_the_results": {"doubts": ["The program questioned the state or energy of the free atom in PBEsol (fractionally_occupied_shell) and the free atom in rev-vdW-DF2 (fractionally_occupied_shell)."]}, "run_times": ["relaxations with a learned potential, and not DFT, 6 runs (49 to 50 atoms): 1 to 9 s each on one shared H100.", "search for a cluster's structures on the learned potential PET-MAD-S v1.6.0, 2 runs (49 to 50 atoms): 145 to 148 s each on 8 vCPUs (AMD EPYC).", "search for a cluster's structures on the learned potential PET-OMat-S v1.0.0, 2 runs (49 to 50 atoms): 116 to 207 s each on 8 vCPUs (AMD EPYC).", "r²SCAN+rVV10 points of a first look at a cluster, in the DFT code, 10 runs (49 to 50 atoms): 98 to 336 s each on 8 vCPUs (AMD EPYC, AMD EPYC 9755, Intel Xeon).", "r²SCAN+rVV10 points of a first look at a cluster (first steps chosen on PET-MAD-S v1.6.0, corrected to them), in the DFT code, 7 runs (49 to 50 atoms): 159 to 392 s each on 8 vCPUs (AMD EPYC, AMD EPYC 9755, Intel Xeon).", "r²SCAN+rVV10 points of a first look at a cluster (first steps chosen on PET-OMat-S v1.0.0, corrected to them), in the DFT code, 6 runs (50 atoms): 150 to 336 s each on 8 vCPUs (AMD EPYC, AMD EPYC 9755, Intel Xeon).", "r²SCAN+rVV10 points that relax a cluster (first steps chosen on PET-OMat-S v1.0.0, corrected to them), in the DFT code, 2 runs (50 atoms): 82 to 274 s each on 8 vCPUs (AMD EPYC).", "r²SCAN+rVV10 points that relax a cluster, in the DFT code, 3 runs (50 atoms): 27 to 161 s each on 8 vCPUs (AMD EPYC, Intel Xeon).", "r²SCAN+rVV10 points that relax a cluster (first steps chosen on PET-MAD-S v1.6.0, corrected to them), in the DFT code, 2 runs (49 to 50 atoms): 47 to 55 s each on 8 vCPUs (AMD EPYC).", "r²SCAN+rVV10 points that relax a cluster, with the search for lower states (first steps chosen on PET-OMat-S v1.0.0, corrected to them), in the DFT code (50 atoms): 494 s on 16 vCPUs (AMD EPYC).", "r²SCAN+rVV10 points that relax a cluster, with the search for lower states, in the DFT code, 2 runs (50 atoms): 731 to 1,639 s each on 16 vCPUs (AMD EPYC, Intel Xeon).", "PBEsol points that relax a cluster, with the search for lower states (first steps chosen on PET-OMat-S v1.0.0, corrected to them), in the DFT code (50 atoms): 169 s on 16 vCPUs (AMD EPYC).", "rev-vdW-DF2 points that relax a cluster, with the search for lower states (first steps chosen on PET-OMat-S v1.0.0, corrected to them), in the DFT code (50 atoms): 265 s on 16 vCPUs (Intel Xeon).", "HSE06+D3(BJ) single point of a cluster on its slab, with the search for lower states, in the DFT code, 2 runs (50 atoms): 1,449 to 2,416 s each on 32 vCPUs (AMD EPYC).", "r²SCAN+rVV10 single points of a cluster lifted off its slab, with the search for lower states, in the DFT code, 2 runs (2 atoms): 98 to 1,293 s each on 8 vCPUs (AMD EPYC 9755, Intel Xeon).", "PBEsol points that relax a cluster, with the search for lower states, in the DFT code (50 atoms): 294 s on 16 vCPUs (Intel Xeon).", "rev-vdW-DF2 points that relax a cluster, with the search for lower states, in the DFT code (50 atoms): 421 s on 16 vCPUs (Intel Xeon).", "r²SCAN+rVV10 scan of a sheet's lattice constant in the DFT code (3 atoms): 17 s on 8 vCPUs (AMD EPYC).", "r²SCAN+rVV10 relaxation of a clean slab (48 atoms): 267 s on 16 vCPUs (AMD EPYC).", "test of whether clusters break a slab's bonds, on the learned potential PET-MAD-S v1.6.0 (52 atoms): 79 s on 4 vCPUs (AMD EPYC).", "test of whether clusters break a slab's bonds, on the learned potential PET-OMat-S v1.0.0 (52 atoms): 77 s on 4 vCPUs (AMD EPYC).", "drawing of a cluster's random starts, 14 runs (49 to 54 atoms): 2 to 4 s each on 4 vCPUs (AMD EPYC, Intel Xeon).", "r²SCAN+rVV10 points that relax a cluster, with the search for lower states (first steps chosen on PET-MAD-S v1.6.0, corrected to them), in the DFT code (49 atoms): 503 s on 16 vCPUs (AMD EPYC).", "PBEsol scan of a sheet's lattice constant in the DFT code (3 atoms): 17 s on 8 vCPUs (AMD EPYC).", "PBEsol relaxation of a clean slab, 2 runs (48 atoms): 13 to 83 s each on 16 vCPUs (AMD EPYC).", "PBEsol points that relax a cluster, with the search for lower states (first steps chosen on PET-MAD-S v1.6.0, corrected to them), in the DFT code (49 atoms): 139 s on 16 vCPUs (AMD EPYC).", "rev-vdW-DF2 scan of a sheet's lattice constant in the DFT code (3 atoms): 22 s on 8 vCPUs (AMD EPYC).", "rev-vdW-DF2 relaxation of a clean slab, 2 runs (48 atoms): 18 to 296 s each on 16 vCPUs (AMD EPYC, Intel Xeon).", "rev-vdW-DF2 points that relax a cluster, with the search for lower states (first steps chosen on PET-MAD-S v1.6.0, corrected to them), in the DFT code (49 atoms): 239 s on 16 vCPUs (Intel Xeon).", "HSE06+D3(BJ) single point of a cluster on its slab, with the search for lower states, in the DFT code (49 atoms): 54 s on one H100.", "r²SCAN+rVV10 single point of a clean slab, with the search for lower states, in the DFT code (48 atoms): 544 s on 16 vCPUs (Intel Xeon).", "r²SCAN+rVV10 states of a free atom in the DFT code (1 atoms): 323 s on 8 vCPUs (AMD EPYC).", "r²SCAN+rVV10 relaxation of a bulk metal in the DFT code (1 atoms): 10 s on 8 vCPUs (AMD EPYC).", "r²SCAN+rVV10 single point of a clean slab, for its band edges, in the DFT code (48 atoms): 7 s on one H200.", "PBEsol single point of a clean slab, with the search for lower states, in the DFT code (48 atoms): 52 s on 16 vCPUs (AMD EPYC).", "PBEsol states of a free atom in the DFT code (1 atoms): 16 s on 8 vCPUs (AMD EPYC).", "PBEsol relaxation of a bulk metal in the DFT code (1 atoms): 7 s on 8 vCPUs (AMD EPYC).", "rev-vdW-DF2 single point of a clean slab, with the search for lower states, in the DFT code (48 atoms): 66 s on 16 vCPUs (AMD EPYC).", "rev-vdW-DF2 states of a free atom in the DFT code (1 atoms): 41 s on 8 vCPUs (AMD EPYC).", "rev-vdW-DF2 relaxation of a bulk metal in the DFT code (1 atoms): 9 s on 8 vCPUs (AMD EPYC).", "HSE06+D3(BJ) single point of a clean slab, with the search for lower states, in the DFT code (48 atoms): 43 s on one H200.", "HSE06+D3(BJ) states of a free atom in the DFT code (1 atoms): 63 s on 8 vCPUs (AMD EPYC).", "HSE06+D3(BJ) single point of a clean slab, for its band edges, in the DFT code (48 atoms): 14 s on one H200."]}